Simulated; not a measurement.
{"series": "Thermal ALD on tetragonal MoSi₂(112) from MoO2Br2", "what_changes": "the co-reactant", "about": "These values are gathered from the members' own records, and the series may have further members that aren't given here. A pair of members is compared in the methods that have both. The methods disagree on it if two put it in opposite orders, each by more than any stated margin, and it's otherwise too close to tell if one is within that margin. Signs are counted likewise. A percentage is null where the mean size is within the margin. Agreement between methods doesn't show that they're right.", "quantities": [{"quantity": "the lowest temperature at which the film grows, limited or not, in K", "methods_and_checks": ["Our own mean-field simulations of thermal ALD on one face of the film, every 25 °C from 50 to 650 °C, with rate constants from plane-wave DFT: rev-vdW-DF2's structures and vibrations, and each functional's single points. Doses are 10 Pa of the precursor for 2 s and 100 Pa of each co-reactant for 10 s. optB88-vdW is close kin to rev-vdW-DF2, and RPBE has no dispersion, which can give a molecule a false barrier to landing. The model has only the film's own surface and buries free carbon only where a quantity says so, so it can miss the decomposition that ends a real window. It assumes that by-products never return, so that an uphill cycle can run, that a dose of Si or B limits itself, and that just one layer of a compound film can react in a cycle, and mixes freely. It also assumes that H and a co-reactant's own species don't crowd the precursor's, though in DFT's layers they do. Many windows rest on that, so a note gives rev-vdW-DF2's value with shared crowding where it differs. Each cycle has its own list of steps, whose choice can change a carbon-bearing precursor's growth hundreds of times, and decide whether there is any. A full layer can jam, since a step's products need their whole size in it, which can give a false lack of growth. Growth can be very sensitive to those sizes: making one residue 7% smaller cut one cycle's a hundredfold, and giving fragments that differ only in H their own sizes, in place of one, moved some onsets by over 200 K, in several functionals alike. Growth counts as the film's where it's near its composition, the precursor doesn't go on depositing with its residues, and no one foreign solid stays favoured, with over one atom a nm² of its foreign elements on the face, through all the doses (in unlimited growth, the precursor's) of the last cycle, or of most of the last ones where they swing. One usually is after some dose, so a real film may be impure. Growth doesn't count as self-limited where a longer dose of the precursor, or of a co-reactant with Al or Zn, was found to raise the deposit steeply, to several layers. All four functionals put every checked deposition from a halide, a carbonyl or RuO4 too far uphill, by about half of its enthalpy's mean size, so a lack of growth, or etching, may be false even where they agree. This model missed our pass mark against published processes (70% of each outcome right, and temperatures within 50 K, better than guessing their median and 75% in order). So did an earlier version, whose cases guided its changes. It ran at its own doses, on flat faces, and is fitted to no case, but wasn't built blind to any. Growth counted, self-limited or not, at any temperature that the paper tried, unless one foreign solid stayed favoured. The figures are rev-vdW-DF2's. Its new cases are too few for a pass. Of 6 processes that grew the metal, it grew it in 3, but all of those are just old cases with one more dose. In 6 that grew an oxide or a nitride, it grew no metal, but nothing else either. For 7 precursors, its temperatures of decomposition were a mean 219 K from the published ones (42% of the absolute temperature; +162 K with its sign), or 120 K (23%; +40 K) if their carbon can become graphite, against 85 K for guessing their median. Many of the published ones are only upper bounds, and one is disputed. On the old cases, which are no test of the changes, it grew the metal in 19 of the 24 that did (RPBE in 4, and rev-vdW-DF2 in 2 if every adsorbate crowds every other), and wrongly in 3 of the 11 that didn't. It was off by 78 K (16%; +58 K) in 18 lowest reported temperatures of growth, against 47 K for guessing, and by 267 K (50%; +255 K) in 8 of decomposition, or 126 K (24%; +37 K) with graphite, against 86 K. Temperatures outside 50 to 650 °C count as those ends, and without graphite 9 of the 15 precursors didn't decompose below 650 °C. Most of the processes that grew the metal burn the ligands of Ru, Rh or Ir, and none confirms the model's growth from a chloride, or of a silicide or an aluminide. The model also missed our pass mark on published processes for Co, Cu, Ni, Pt, W and four nitrides, with no silicide or aluminide among them. They were listed beforehand, but the model was then changed after runs on closely related cycles, and a few weren't calculated. In rev-vdW-DF2 it grew the metal in 13 of 15 that did (7 if every adsorbate crowds every other, and 4 in RPBE), though two of those were only a Cu precursor's own decomposition. The count stayed at 13 until more of nitrogen's steps were added, which made it 14, but that came after these results had been seen, so the gain is no test. It grew the metal in just 2 of 12 more that had been set aside as poorer tests. It grew a conducting nitride in 2 of 10 that did, and only from 450 °C. Of 28 that gave an oxide, another nitride or nothing, it wrongly grew the conductor in 11 (4 with that crowding), and nothing in 14. With O₂ or O₃ as the only co-reactant, all 12 processes of Co, Cu, Ni and W really gave oxides, but it gave the metal in 7. It was off by a mean 122 K (23% of the absolute temperature; +89 K with its sign) in 11 lowest reported temperatures of growth, most of all on the nitrides, against 79 K for guessing their median. In 11 temperatures of decomposition, many only bounds and none on Cu or Ni, it was off by 264 K (51%; +264 K), or 135 K (26%; +84 K) with graphite, against 66 K. Those figures count as 650 °C the 2 that didn't grow below that, and the 7 that didn't decompose (1 with graphite)."], "members": [{"member": "Si2Cl6 and then H2", "note": "None up to 923 K in rev-vdW-DF2, r²SCAN+rVV10, optB88-vdW and RPBE. SiO leaves as fast as its vapour pressure in the model allows at 550 to 625 °C in rev-vdW-DF2; 550 to 625 °C in optB88-vdW; 450 °C in RPBE. That rate is an upper bound, and the pressure can be several powers of ten off, so any etching, onset or end of growth there is unsure. Near or below the simulated amounts of O*, DFT's layers rebuild the face or react, so their saturation is unsure, and a real face may go on reacting."}, {"member": "Si2H6", "note": "None up to 923 K in rev-vdW-DF2, r²SCAN+rVV10, optB88-vdW and RPBE. The cycles already deposit from 848 K in rev-vdW-DF2 (solid SiO2) and 873 K in optB88-vdW (solid SiO2), and only the favouring of that solid keeps this from counting. How much of it would form wasn't calculated. SiO leaves as fast as its vapour pressure in the model allows at 550 to 650 °C in rev-vdW-DF2; 550 to 650 °C in optB88-vdW; 425 to 475 °C in RPBE. That rate is an upper bound, and the pressure can be several powers of ten off, so any etching, onset or end of growth there is unsure. Near or below the simulated amounts of O*, DFT's layers rebuild the face or react, so their saturation is unsure, and a real face may go on reacting."}, {"member": "Si3H8", "note": "None up to 923 K in rev-vdW-DF2, r²SCAN+rVV10, optB88-vdW and RPBE. The cycles already deposit from 848 K in rev-vdW-DF2 (solid SiO2) and 873 K in optB88-vdW (solid SiO2), and only the favouring of that solid keeps this from counting. How much of it would form wasn't calculated. SiO leaves as fast as its vapour pressure in the model allows at 550 to 650 °C in rev-vdW-DF2; 550 to 650 °C in optB88-vdW; 450 °C in RPBE. That rate is an upper bound, and the pressure can be several powers of ten off, so any etching, onset or end of growth there is unsure. Near or below the simulated amounts of O*, DFT's layers rebuild the face or react, so their saturation is unsure, and a real face may go on reacting."}, {"member": "SiCl4 and then H2", "note": "None up to 923 K in rev-vdW-DF2, r²SCAN+rVV10, optB88-vdW and RPBE. SiO leaves as fast as its vapour pressure in the model allows at 550 to 625 °C in rev-vdW-DF2; 550 to 625 °C in optB88-vdW; 450 °C in RPBE. That rate is an upper bound, and the pressure can be several powers of ten off, so any etching, onset or end of growth there is unsure. Near or below the simulated amounts of O*, DFT's layers rebuild the face or react, so their saturation is unsure, and a real face may go on reacting."}, {"member": "SiH2I2", "note": "None up to 923 K in rev-vdW-DF2, r²SCAN+rVV10, optB88-vdW and RPBE. The cycles already deposit from 848 K in rev-vdW-DF2 (solid SiO2) and 873 K in optB88-vdW (solid SiO2), and only the favouring of that solid keeps this from counting. How much of it would form wasn't calculated. SiO leaves as fast as its vapour pressure in the model allows at 550 to 650 °C in rev-vdW-DF2; 550 to 650 °C in optB88-vdW; 425 to 450 °C in RPBE. That rate is an upper bound, and the pressure can be several powers of ten off, so any etching, onset or end of growth there is unsure. Near or below the simulated amounts of O*, DFT's layers rebuild the face or react, so their saturation is unsure, and a real face may go on reacting."}, {"member": "SiH3CH3", "note": "None up to 923 K in r²SCAN+rVV10, optB88-vdW and RPBE. The cycles already deposit from 848 K in rev-vdW-DF2 (solid SiO2) and 873 K in optB88-vdW (solid SiO2), and only the favouring of that solid keeps this from counting. How much of it would form wasn't calculated. SiO leaves as fast as its vapour pressure in the model allows at 550 to 650 °C in rev-vdW-DF2; 550 to 650 °C in optB88-vdW; 425 to 475 °C in RPBE. That rate is an upper bound, and the pressure can be several powers of ten off, so any etching, onset or end of growth there is unsure. At 325 °C in rev-vdW-DF2 the cycles don't settle, but swing, and their mean is given. Such swings need the model's uniform layer, and may not be real. Near or below the simulated amounts of O*, DFT's layers rebuild the face or react, so their saturation is unsure, and a real face may go on reacting.", "rev-vdW-DF2": 923.0}, {"member": "SiH3Cl", "note": "None up to 923 K in rev-vdW-DF2, r²SCAN+rVV10, optB88-vdW and RPBE. The cycles already deposit from 848 K in rev-vdW-DF2 (solid SiO2) and 873 K in optB88-vdW (solid SiO2), and only the favouring of that solid keeps this from counting. How much of it would form wasn't calculated. SiO leaves as fast as its vapour pressure in the model allows at 550 to 650 °C in rev-vdW-DF2; 550 to 650 °C in optB88-vdW; 425 to 475 °C in RPBE. That rate is an upper bound, and the pressure can be several powers of ten off, so any etching, onset or end of growth there is unsure. Near or below the simulated amounts of O* and Si*, DFT's layers rebuild the face or react, so their saturation is unsure, and a real face may go on reacting."}, {"member": "SiH3N(CH3)2", "note": "None up to 923 K in r²SCAN+rVV10, optB88-vdW and RPBE. With shared crowding, none. The cycles already deposit from 848 K in rev-vdW-DF2 (solid SiO2) and 873 K in optB88-vdW (solid SiO2), and only the favouring of that solid keeps this from counting. How much of it would form wasn't calculated. SiO leaves as fast as its vapour pressure in the model allows at 550 to 650 °C in rev-vdW-DF2; 550 to 650 °C in optB88-vdW; 425 to 450 °C in RPBE. That rate is an upper bound, and the pressure can be several powers of ten off, so any etching, onset or end of growth there is unsure. Near or below the simulated amounts of O*, DFT's layers rebuild the face or react, so their saturation is unsure, and a real face may go on reacting.", "rev-vdW-DF2": 923.0}, {"member": "SiH4", "note": "None up to 923 K in rev-vdW-DF2, r²SCAN+rVV10, optB88-vdW and RPBE. The cycles already deposit from 848 K in rev-vdW-DF2 (solid SiO2) and 873 K in optB88-vdW (solid SiO2), and only the favouring of that solid keeps this from counting. How much of it would form wasn't calculated. SiO leaves as fast as its vapour pressure in the model allows at 550 to 650 °C in rev-vdW-DF2; 550 to 650 °C in optB88-vdW; 425 to 475 °C in RPBE. That rate is an upper bound, and the pressure can be several powers of ten off, so any etching, onset or end of growth there is unsure. Near or below the simulated amounts of O*, DFT's layers rebuild the face or react, so their saturation is unsure, and a real face may go on reacting."}, {"member": "SiH4 and then H2", "note": "None up to 923 K in r²SCAN+rVV10 and RPBE. The cycles already deposit from 848 K in rev-vdW-DF2 (solid SiO2) and 848 K in optB88-vdW (solid SiO2), and only the favouring of that solid keeps this from counting. How much of it would form wasn't calculated. SiO leaves as fast as its vapour pressure in the model allows at 550 to 650 °C in rev-vdW-DF2; 550 to 650 °C in optB88-vdW; 425 to 475 °C in RPBE. That rate is an upper bound, and the pressure can be several powers of ten off, so any etching, onset or end of growth there is unsure. Near or below the simulated amounts of O*, DFT's layers rebuild the face or react, so their saturation is unsure, and a real face may go on reacting.", "rev-vdW-DF2": 923.0, "optB88-vdW": 923.0}, {"member": "SiHCl3 and then H2", "note": "None up to 923 K in rev-vdW-DF2, r²SCAN+rVV10, optB88-vdW and RPBE. SiO leaves as fast as its vapour pressure in the model allows at 550 to 650 °C in rev-vdW-DF2; 550 to 650 °C in optB88-vdW; 450 °C in RPBE. That rate is an upper bound, and the pressure can be several powers of ten off, so any etching, onset or end of growth there is unsure. Near or below the simulated amounts of O*, DFT's layers rebuild the face or react, so their saturation is unsure, and a real face may go on reacting."}]}, {"quantity": "the width of the film's window of self-limited growth up to 400 °C, in K (25 for each temperature in it)", "methods_and_checks": ["Our own mean-field simulations of thermal ALD on one face of the film, every 25 °C from 50 to 650 °C, with rate constants from plane-wave DFT: rev-vdW-DF2's structures and vibrations, and each functional's single points. Doses are 10 Pa of the precursor for 2 s and 100 Pa of each co-reactant for 10 s. optB88-vdW is close kin to rev-vdW-DF2, and RPBE has no dispersion, which can give a molecule a false barrier to landing. The model has only the film's own surface and buries free carbon only where a quantity says so, so it can miss the decomposition that ends a real window. It assumes that by-products never return, so that an uphill cycle can run, that a dose of Si or B limits itself, and that just one layer of a compound film can react in a cycle, and mixes freely. It also assumes that H and a co-reactant's own species don't crowd the precursor's, though in DFT's layers they do. Many windows rest on that, so a note gives rev-vdW-DF2's value with shared crowding where it differs. Each cycle has its own list of steps, whose choice can change a carbon-bearing precursor's growth hundreds of times, and decide whether there is any. A full layer can jam, since a step's products need their whole size in it, which can give a false lack of growth. Growth can be very sensitive to those sizes: making one residue 7% smaller cut one cycle's a hundredfold, and giving fragments that differ only in H their own sizes, in place of one, moved some onsets by over 200 K, in several functionals alike. Growth counts as the film's where it's near its composition, the precursor doesn't go on depositing with its residues, and no one foreign solid stays favoured, with over one atom a nm² of its foreign elements on the face, through all the doses (in unlimited growth, the precursor's) of the last cycle, or of most of the last ones where they swing. One usually is after some dose, so a real film may be impure. Growth doesn't count as self-limited where a longer dose of the precursor, or of a co-reactant with Al or Zn, was found to raise the deposit steeply, to several layers. All four functionals put every checked deposition from a halide, a carbonyl or RuO4 too far uphill, by about half of its enthalpy's mean size, so a lack of growth, or etching, may be false even where they agree. This model missed our pass mark against published processes (70% of each outcome right, and temperatures within 50 K, better than guessing their median and 75% in order). So did an earlier version, whose cases guided its changes. It ran at its own doses, on flat faces, and is fitted to no case, but wasn't built blind to any. Growth counted, self-limited or not, at any temperature that the paper tried, unless one foreign solid stayed favoured. The figures are rev-vdW-DF2's. Its new cases are too few for a pass. Of 6 processes that grew the metal, it grew it in 3, but all of those are just old cases with one more dose. In 6 that grew an oxide or a nitride, it grew no metal, but nothing else either. For 7 precursors, its temperatures of decomposition were a mean 219 K from the published ones (42% of the absolute temperature; +162 K with its sign), or 120 K (23%; +40 K) if their carbon can become graphite, against 85 K for guessing their median. Many of the published ones are only upper bounds, and one is disputed. On the old cases, which are no test of the changes, it grew the metal in 19 of the 24 that did (RPBE in 4, and rev-vdW-DF2 in 2 if every adsorbate crowds every other), and wrongly in 3 of the 11 that didn't. It was off by 78 K (16%; +58 K) in 18 lowest reported temperatures of growth, against 47 K for guessing, and by 267 K (50%; +255 K) in 8 of decomposition, or 126 K (24%; +37 K) with graphite, against 86 K. Temperatures outside 50 to 650 °C count as those ends, and without graphite 9 of the 15 precursors didn't decompose below 650 °C. Most of the processes that grew the metal burn the ligands of Ru, Rh or Ir, and none confirms the model's growth from a chloride, or of a silicide or an aluminide. The model also missed our pass mark on published processes for Co, Cu, Ni, Pt, W and four nitrides, with no silicide or aluminide among them. They were listed beforehand, but the model was then changed after runs on closely related cycles, and a few weren't calculated. In rev-vdW-DF2 it grew the metal in 13 of 15 that did (7 if every adsorbate crowds every other, and 4 in RPBE), though two of those were only a Cu precursor's own decomposition. The count stayed at 13 until more of nitrogen's steps were added, which made it 14, but that came after these results had been seen, so the gain is no test. It grew the metal in just 2 of 12 more that had been set aside as poorer tests. It grew a conducting nitride in 2 of 10 that did, and only from 450 °C. Of 28 that gave an oxide, another nitride or nothing, it wrongly grew the conductor in 11 (4 with that crowding), and nothing in 14. With O₂ or O₃ as the only co-reactant, all 12 processes of Co, Cu, Ni and W really gave oxides, but it gave the metal in 7. It was off by a mean 122 K (23% of the absolute temperature; +89 K with its sign) in 11 lowest reported temperatures of growth, most of all on the nitrides, against 79 K for guessing their median. In 11 temperatures of decomposition, many only bounds and none on Cu or Ni, it was off by 264 K (51%; +264 K), or 135 K (26%; +84 K) with graphite, against 66 K. Those figures count as 650 °C the 2 that didn't grow below that, and the 7 that didn't decompose (1 with graphite)."], "members": [{"member": "Si2Cl6 and then H2", "note": "SiO leaves as fast as its vapour pressure in the model allows at 550 to 625 °C in rev-vdW-DF2; 550 to 625 °C in optB88-vdW; 450 °C in RPBE. That rate is an upper bound, and the pressure can be several powers of ten off, so any etching, onset or end of growth there is unsure. Near or below the simulated amounts of O*, DFT's layers rebuild the face or react, so their saturation is unsure, and a real face may go on reacting.", "rev-vdW-DF2": 0.0, "r²SCAN+rVV10": 0.0, "optB88-vdW": 0.0, "RPBE": 0.0}, {"member": "Si2H6", "note": "SiO leaves as fast as its vapour pressure in the model allows at 550 to 650 °C in rev-vdW-DF2; 550 to 650 °C in optB88-vdW; 425 to 475 °C in RPBE. That rate is an upper bound, and the pressure can be several powers of ten off, so any etching, onset or end of growth there is unsure. Near or below the simulated amounts of O*, DFT's layers rebuild the face or react, so their saturation is unsure, and a real face may go on reacting.", "rev-vdW-DF2": 0.0, "r²SCAN+rVV10": 0.0, "optB88-vdW": 0.0, "RPBE": 0.0}, {"member": "Si3H8", "note": "SiO leaves as fast as its vapour pressure in the model allows at 550 to 650 °C in rev-vdW-DF2; 550 to 650 °C in optB88-vdW; 450 °C in RPBE. That rate is an upper bound, and the pressure can be several powers of ten off, so any etching, onset or end of growth there is unsure. Near or below the simulated amounts of O*, DFT's layers rebuild the face or react, so their saturation is unsure, and a real face may go on reacting.", "rev-vdW-DF2": 0.0, "r²SCAN+rVV10": 0.0, "optB88-vdW": 0.0, "RPBE": 0.0}, {"member": "SiCl4 and then H2", "note": "SiO leaves as fast as its vapour pressure in the model allows at 550 to 625 °C in rev-vdW-DF2; 550 to 625 °C in optB88-vdW; 450 °C in RPBE. That rate is an upper bound, and the pressure can be several powers of ten off, so any etching, onset or end of growth there is unsure. Near or below the simulated amounts of O*, DFT's layers rebuild the face or react, so their saturation is unsure, and a real face may go on reacting.", "rev-vdW-DF2": 0.0, "r²SCAN+rVV10": 0.0, "optB88-vdW": 0.0, "RPBE": 0.0}, {"member": "SiH2I2", "note": "SiO leaves as fast as its vapour pressure in the model allows at 550 to 650 °C in rev-vdW-DF2; 550 to 650 °C in optB88-vdW; 425 to 450 °C in RPBE. That rate is an upper bound, and the pressure can be several powers of ten off, so any etching, onset or end of growth there is unsure. Near or below the simulated amounts of O*, DFT's layers rebuild the face or react, so their saturation is unsure, and a real face may go on reacting.", "rev-vdW-DF2": 0.0, "r²SCAN+rVV10": 0.0, "optB88-vdW": 0.0, "RPBE": 0.0}, {"member": "SiH3CH3", "note": "SiO leaves as fast as its vapour pressure in the model allows at 550 to 650 °C in rev-vdW-DF2; 550 to 650 °C in optB88-vdW; 425 to 475 °C in RPBE. That rate is an upper bound, and the pressure can be several powers of ten off, so any etching, onset or end of growth there is unsure. At 325 °C in rev-vdW-DF2 the cycles don't settle, but swing, and their mean is given. Such swings need the model's uniform layer, and may not be real. Near or below the simulated amounts of O*, DFT's layers rebuild the face or react, so their saturation is unsure, and a real face may go on reacting.", "rev-vdW-DF2": 0.0, "r²SCAN+rVV10": 0.0, "optB88-vdW": 0.0, "RPBE": 0.0}, {"member": "SiH3Cl", "note": "SiO leaves as fast as its vapour pressure in the model allows at 550 to 650 °C in rev-vdW-DF2; 550 to 650 °C in optB88-vdW; 425 to 475 °C in RPBE. That rate is an upper bound, and the pressure can be several powers of ten off, so any etching, onset or end of growth there is unsure. Near or below the simulated amounts of O* and Si*, DFT's layers rebuild the face or react, so their saturation is unsure, and a real face may go on reacting.", "rev-vdW-DF2": 0.0, "r²SCAN+rVV10": 0.0, "optB88-vdW": 0.0, "RPBE": 0.0}, {"member": "SiH3N(CH3)2", "note": "SiO leaves as fast as its vapour pressure in the model allows at 550 to 650 °C in rev-vdW-DF2; 550 to 650 °C in optB88-vdW; 425 to 450 °C in RPBE. That rate is an upper bound, and the pressure can be several powers of ten off, so any etching, onset or end of growth there is unsure. Near or below the simulated amounts of O*, DFT's layers rebuild the face or react, so their saturation is unsure, and a real face may go on reacting.", "rev-vdW-DF2": 0.0, "r²SCAN+rVV10": 0.0, "optB88-vdW": 0.0, "RPBE": 0.0}, {"member": "SiH4", "note": "SiO leaves as fast as its vapour pressure in the model allows at 550 to 650 °C in rev-vdW-DF2; 550 to 650 °C in optB88-vdW; 425 to 475 °C in RPBE. That rate is an upper bound, and the pressure can be several powers of ten off, so any etching, onset or end of growth there is unsure. Near or below the simulated amounts of O*, DFT's layers rebuild the face or react, so their saturation is unsure, and a real face may go on reacting.", "rev-vdW-DF2": 0.0, "r²SCAN+rVV10": 0.0, "optB88-vdW": 0.0, "RPBE": 0.0}, {"member": "SiH4 and then H2", "note": "SiO leaves as fast as its vapour pressure in the model allows at 550 to 650 °C in rev-vdW-DF2; 550 to 650 °C in optB88-vdW; 425 to 475 °C in RPBE. That rate is an upper bound, and the pressure can be several powers of ten off, so any etching, onset or end of growth there is unsure. Near or below the simulated amounts of O*, DFT's layers rebuild the face or react, so their saturation is unsure, and a real face may go on reacting.", "rev-vdW-DF2": 0.0, "r²SCAN+rVV10": 0.0, "optB88-vdW": 0.0, "RPBE": 0.0}, {"member": "SiHCl3 and then H2", "note": "SiO leaves as fast as its vapour pressure in the model allows at 550 to 650 °C in rev-vdW-DF2; 550 to 650 °C in optB88-vdW; 450 °C in RPBE. That rate is an upper bound, and the pressure can be several powers of ten off, so any etching, onset or end of growth there is unsure. Near or below the simulated amounts of O*, DFT's layers rebuild the face or react, so their saturation is unsure, and a real face may go on reacting.", "rev-vdW-DF2": 0.0, "r²SCAN+rVV10": 0.0, "optB88-vdW": 0.0, "RPBE": 0.0}], "agreement": {"margin": 25.0, "all methods but RPBE": {"on_each_member's_sign": {"agree": 0, "disagree": 0, "too_close_to_tell": 11}, "on_each_pair's_order": {"agree": 0, "disagree": 0, "too_close_to_tell": 55}}, "all methods": {"on_each_member's_sign": {"agree": 0, "disagree": 0, "too_close_to_tell": 11}, "on_each_pair's_order": {"agree": 0, "disagree": 0, "too_close_to_tell": 55}}, "r²SCAN+rVV10 against rev-vdW-DF2": {"on_each_member's_sign": {"agree": 0, "disagree": 0, "too_close_to_tell": 11}, "on_each_pair's_order": {"agree": 0, "disagree": 0, "too_close_to_tell": 55}, "mean_difference": 0.0, "mean_absolute_difference_as_percent_of_the_mean_size": null, "mean_absolute_difference_in_changes_between_members_as_percent_of_their_mean_size": null}, "optB88-vdW against rev-vdW-DF2": {"on_each_member's_sign": {"agree": 0, "disagree": 0, "too_close_to_tell": 11}, "on_each_pair's_order": {"agree": 0, "disagree": 0, "too_close_to_tell": 55}, "mean_difference": 0.0, "mean_absolute_difference_as_percent_of_the_mean_size": null, "mean_absolute_difference_in_changes_between_members_as_percent_of_their_mean_size": null}, "RPBE against rev-vdW-DF2": {"on_each_member's_sign": {"agree": 0, "disagree": 0, "too_close_to_tell": 11}, "on_each_pair's_order": {"agree": 0, "disagree": 0, "too_close_to_tell": 55}, "mean_difference": 0.0, "mean_absolute_difference_as_percent_of_the_mean_size": null, "mean_absolute_difference_in_changes_between_members_as_percent_of_their_mean_size": null}}}]}